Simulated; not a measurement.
{"material": "amorphous Si₇₃Y₂₇ oxynitride with 12% N", "family": "silicate, aluminate and oxynitride glasses", "design": {"Al": 0, "Mg": 0, "Sr": 0, "La": 0, "Y": 27, "Sc": 0, "Ta": 0, "Ti": 0, "nitrogen": 12}, "nominal_atomic_percent": {"Si": 26.45, "Y": 9.79, "O": 56.11, "N": 7.65}, "method": "One small cell of this glass, which a learned potential quenched from the melt. r²SCAN in the DFT code relaxed the atoms without spin, in a cell whose volume the potential had set, and HSE06 was run on the result. A gap lies between a cell's highest filled and lowest empty levels at Γ, so tail and defect states count. The formation energy is from the elements' crystals and O₂ and N₂ molecules, with no correction. The quench is many orders of magnitude faster than any real melt's, and the glass has no hydrogen or pores, so a deposited film may be denser or lighter. This composition may crystallise, unmix or lose nitrogen when it is really melted.", "check_against_measurements": "None of these values has been checked against measurements.", "atoms_in_the_cell": {"N": 6, "O": 45, "Si": 21, "Y": 8}, "shows_crystalline_order": false, "formation_energy_ev_per_atom": -2.909, "r2scan_gap_ev": 3.658, "hse06_gap_ev": 4.617, "relaxation": {"converged": true, "steps": 9, "energy_change_ev": -0.149, "largest_force_left_ev_per_angstrom": 0.037}, "structure_from_the_learned_potential": {"cubic_cell_side_angstrom": 10.334, "positions_angstrom": {"N": [[2.164, 7.161, 8.31], [9.668, 0.146, 9.266], [6.335, 2.732, 7.034], [2.946, 1.359, 0.173], [1.034, 1.434, 4.184], [4.867, 5.329, 2.352]], "O": [[1.985, 9.03, 0.025], [4.995, 0.298, 6.95], [1.868, 7.403, 5.688], [8.243, 7.919, 5.02], [6.11, 7.018, 4.167], [2.567, 3.811, 4.033], [7.224, 9.694, 3.16], [4.192, 2.845, 2.076], [3.093, 0.505, 2.676], [0.54, 0.404, 1.774], [4.298, 9.701, 9.289], [2.707, 4.539, 6.676], [6.116, 3.374, 3.9], [7.652, 1.91, 9.37], [5.226, 7.961, 7.659], [5.877, 8.408, 1.212], [4.049, 2.446, 5.667], [0.559, 6.958, 0.364], [9.166, 3.949, 0.6], [3.593, 7.294, 3.836], [9.152, 8.044, 2.503], [1.333, 2.934, 9.058], [7.118, 5.639, 6.19], [0.156, 8.764, 7.296], [1.879, 0.195, 8.257], [0.794, 3.522, 2.292], [6.999, 4.368, 9.222], [5.446, 0.643, 1.536], [1.593, 8.998, 3.537], [3.907, 2.33, 8.236], [8.331, 5.5, 3.898], [6.618, 3.478, 1.291], [8.798, 3.432, 7.499], [3.359, 4.114, 10.193], [10.276, 0.946, 6.634], [7.839, 10.14, 0.685], [1.263, 6.352, 3.148], [7.578, 5.941, 0.888], [3.212, 6.732, 0.515], [0.159, 3.797, 5.032], [9.63, 9.849, 4.391], [8.618, 1.821, 4.696], [10.302, 6.093, 7.096], [4.444, 5.221, 5.084], [6.921, 9.784, 8.586]], "Si": [[7.399, 3.101, 8.232], [1.047, 3.123, 3.886], [0.295, 10.275, 7.867], [5.384, 9.507, 8.065], [9.904, 0.974, 5.019], [5.548, 3.728, 2.482], [7.49, 6.491, 4.908], [7.622, 4.389, 0.399], [2.801, 10.238, 9.565], [1.976, 7.511, 4.015], [7.982, 0.33, 9.438], [4.804, 6.205, 3.778], [6.534, 9.777, 1.686], [3.466, 3.909, 5.396], [3.973, 1.303, 1.599], [0.928, 7.348, 7.142], [2.949, 2.783, 9.429], [8.515, 8.891, 3.759], [1.547, 0.236, 3.075], [1.999, 7.354, 9.972], [4.892, 1.945, 6.991]], "Y": [[7.715, 3.617, 5.318], [3.804, 6.61, 6.866], [9.578, 5.819, 2.165], [0.486, 4.07, 7.196], [10.053, 9.01, 0.76], [5.448, 6.598, 0.416], [0.153, 2.212, 0.446], [2.685, 4.876, 1.774]]}}, "structure_relaxed_by_dft": {"cubic_cell_side_angstrom": 10.334, "positions_angstrom": {"N": [[2.154, 7.153, 8.269], [9.667, 0.093, 9.261], [6.347, 2.672, 7.111], [2.959, 1.34, 0.175], [1.018, 1.413, 4.177], [4.872, 5.344, 2.33]], "O": [[1.986, 8.999, 0.012], [4.963, 0.281, 6.943], [1.876, 7.425, 5.66], [8.224, 7.901, 5.054], [6.104, 7.017, 4.166], [2.585, 3.779, 4.022], [7.247, 9.718, 3.199], [4.209, 2.862, 2.035], [3.103, 0.544, 2.7], [0.557, 0.409, 1.748], [4.289, 9.704, 9.291], [2.708, 4.531, 6.664], [6.082, 3.395, 3.902], [7.77, 1.936, 9.442], [5.241, 7.962, 7.689], [5.899, 8.442, 1.266], [4.084, 2.46, 5.671], [0.579, 6.935, 0.336], [9.172, 4.011, 0.654], [3.602, 7.316, 3.798], [9.141, 8.037, 2.531], [1.28, 2.899, 9.067], [7.076, 5.621, 6.203], [0.149, 8.76, 7.267], [1.868, 0.182, 8.27], [0.835, 3.493, 2.275], [7.032, 4.376, 9.238], [5.462, 0.661, 1.545], [1.591, 8.987, 3.46], [3.86, 2.317, 8.224], [8.294, 5.49, 3.914], [6.649, 3.512, 1.304], [8.816, 3.433, 7.516], [3.287, 4.104, 10.164], [10.267, 0.944, 6.636], [7.853, 10.149, 0.71], [1.276, 6.347, 3.14], [7.566, 5.976, 0.897], [3.243, 6.711, 0.444], [0.161, 3.805, 4.994], [9.657, 9.808, 4.432], [8.624, 1.809, 4.68], [10.28, 6.112, 7.009], [4.423, 5.239, 5.063], [6.881, 9.853, 8.612]], "Si": [[7.433, 3.095, 8.266], [1.064, 3.102, 3.878], [0.295, 10.262, 7.848], [5.368, 9.517, 8.068], [9.891, 0.961, 5.025], [5.558, 3.741, 2.474], [7.461, 6.476, 4.942], [7.634, 4.434, 0.409], [2.793, 10.222, 9.57], [1.991, 7.515, 3.99], [7.991, 0.328, 9.456], [4.803, 6.214, 3.766], [6.557, 9.809, 1.735], [3.477, 3.912, 5.385], [3.976, 1.315, 1.596], [0.915, 7.35, 7.099], [2.895, 2.751, 9.427], [8.516, 8.872, 3.803], [1.553, 0.239, 3.057], [2.006, 7.333, 9.939], [4.882, 1.932, 7.005]], "Y": [[7.684, 3.588, 5.342], [3.81, 6.622, 6.852], [9.57, 5.817, 2.244], [0.491, 4.09, 7.152], [10.071, 8.98, 0.772], [5.482, 6.655, 0.445], [0.045, 2.214, 0.415], [2.692, 4.878, 1.743]]}}, "run_times": ["a learned potential's quench at 7 K/ps in LAMMPS, 4 melts to a run, 4 runs (400 atoms): 2,921 to 4,827 s each on 4 vCPUs (AMD EPYC, Intel Xeon).", "a learned potential's quench of 6 small cells in LAMMPS (80 atoms): 271 s on 4 vCPUs (AMD EPYC).", "r²SCAN relaxation, 6 runs (80 atoms): 25 to 80 s each on 16 vCPUs (AMD EPYC).", "r²SCAN single point, 6 runs (80 atoms): 7 to 16 s each on 16 vCPUs (AMD EPYC, Intel Xeon).", "HSE06 single point, 6 runs (80 atoms): 13 to 27 s each on 16 vCPUs (AMD EPYC, Intel Xeon)."]}